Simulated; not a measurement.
{"formula": "Zr2TaIr3", "space_group": "Immm", "property": "orbital make-up of the electronic states", "method": {"name": "r²SCAN, with Löwdin's projections of the states", "program": "our DFT code", "known_error": "In our tests on 61 crystals, our DFT code and VASP agreed within 0.05 eV on a centre and 1 point on a share nine times in ten, but another choice of orbitals often changes a share by 10 to 60% of itself, and typically moves a centre by 0.1 eV, or by 0.3 for an early metal's d and 0.7 for a metal's p."}, "notes": ["Our DFT code projects the states on free atoms' orbitals, made orthogonal by Löwdin's method, and our own script averages over energy, so counts and shares are approximate.", "A shell's centre is the mean energy of the middle 80% of its filled states, over all its element's atoms, and its marks are the means around their 10% and 90% points. Its count includes its share of the bonds, so a formally empty shell has one too.", "Energies are from the Fermi level, and states are counted down to −12 eV, or −17 for Zr 4d and Ta 5d. A shell may have gaps between its marks, so its centre is a mean and needn't be a level. Weight in a distant band can pull a mark far out, and the centre too.", "Densities of states are of both spins, and are converged to about 5%, except beside narrow peaks and in dips. Those at the Fermi level are averaged over about 0.1 eV, so beside a steep edge they take in its tail.", "The rest of the states lies in shells that aren't named, such as most elements' outer s, or in no orbital, as between the atoms. Most metals' empty p shells aren't projected on, so their neighbours' counts and shares take in part of that weight.", "These states are calculated without spin–orbit coupling, which would split Ir 5d and Ta 5d."], "values": {"filled_shells": {"Zr 4d": {"electrons_per_atom": 2.9, "centre_eV": -2.8, "lower_mark_eV": -5.2, "upper_mark_eV": -0.7}, "Ta 5d": {"electrons_per_atom": 3.8, "centre_eV": -3.93, "lower_mark_eV": -5.9, "upper_mark_eV": -0.9}, "Ir 5d": {"electrons_per_atom": 7.9, "centre_eV": -3.42, "lower_mark_eV": -5.2, "upper_mark_eV": -1.6}}, "states_at_the_fermi_level_per_eV_per_atom": 0.32, "mean_states_per_eV_per_atom_in_ranges_from_the_fermi_level": {"−1.5 to 0 eV": 0.58, "−0.3 to 0 eV": 0.38, "0 to 0.3 eV": 0.33, "0 to 1.5 eV": 0.77}, "shares_at_the_fermi_level_percent": {"Ir 5d": 33, "Zr 4d": 27, "Ta 5d": 13, "the rest": 27}, "states_at_the_fermi_level_per_eV_per_atom_of_its_element": {"Zr 4d": 0.26, "Ta 5d": 0.24, "Ir 5d": 0.21}}, "structure": {"cell": {"a": 3.324, "b": 4.312, "c": 14.95}, "sites": [["Zr", "4i", 0, 0, 0.3237], ["Ta", "2b", 0, 0.5, 0.5], ["Ir", "2d", 0.5, 0, 0.5], ["Ir", "4i", 0, 0, 0.1381]], "relaxed_in": "r²SCAN", "starting_structure": "a guess, made by putting other elements into another crystal's structure, and relaxing or resizing it with learned potentials"}, "ground_state": {"method": "r²SCAN", "program": "our DFT code", "energy_above_hull_meV_per_atom": 0, "magnetic_order": "none"}, "notes_on_the_results": {"notes": ["Within 1.5 eV of the Fermi level the density of states, per eV and atom and averaged over about 0.1 eV, is highest (1.32) at +1.40 eV. Within 1.5 eV of the Fermi level it is lowest (0.30) at +0.10 eV."]}, "run_times": {"this_property": ["Our DFT code, r²SCAN single point with density of states (6 atoms, 11×11×11 k-mesh, 20×20×20 k-mesh for the density of states): 34 s on 16 vCPUs (AMD EPYC)."]}}